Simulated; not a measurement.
{"series": "The 180° wall on (10-10), the zigzag inversion boundary IDB*, in ZnO alloyed with Mg, in arrangement 3", "what_changes": "the share of its Zn that is replaced", "about": "These values are gathered from the members' own records, and the series may have further members that aren't given here. A pair of members is compared in the methods that have both. The methods disagree on it if two put it in opposite orders, each by more than any stated margin, and it's otherwise too close to tell if one is within that margin. Signs are counted likewise. A percentage is null where the mean size is within the margin. Agreement between methods doesn't show that they're right.", "quantities": [{"quantity": "the wall's energy, in mJ/m²", "methods_and_checks": ["Plane-wave PAW DFT at 0 K in the DFT code. The structures are r²SCAN+rVV10's, and the other methods are single points on those, scaled to their own lattices. No directly measured wall energy was found to check these against."], "members": [{"member": "8.3%", "r²SCAN+rVV10": 182.0, "r²SCAN": 165.0, "PBEsol": 160.0, "LDA": 185.0, "HSE06": 144.0}, {"member": "16.7%", "r²SCAN+rVV10": 177.0, "r²SCAN": 161.0, "PBEsol": 157.0, "LDA": 181.0, "HSE06": 141.0}, {"member": "25.0%", "r²SCAN+rVV10": 173.0, "r²SCAN": 158.0, "PBEsol": 155.0, "LDA": 178.0, "HSE06": 139.0}, {"member": "33.3%", "r²SCAN+rVV10": 167.0, "r²SCAN": 153.0, "PBEsol": 150.0, "LDA": 173.0, "HSE06": 135.0}, {"member": "41.7%", "r²SCAN+rVV10": 162.0, "r²SCAN": 149.0, "PBEsol": 147.0, "LDA": 170.0, "HSE06": 132.0}, {"member": "50.0%", "r²SCAN+rVV10": 158.0, "r²SCAN": 146.0, "PBEsol": 144.0, "LDA": 165.0, "HSE06": 130.0}], "agreement": {"margin": 10.0, "all methods": {"on_each_member's_sign": {"agree": 6, "disagree": 0}, "on_each_pair's_order": {"agree": 3, "disagree": 0, "too_close_to_tell": 12}}, "r²SCAN against r²SCAN+rVV10": {"on_each_member's_sign": {"agree": 6, "disagree": 0}, "on_each_pair's_order": {"agree": 6, "disagree": 0, "too_close_to_tell": 9}, "mean_difference": -14.5, "mean_absolute_difference_as_percent_of_the_mean_size": 8.5, "mean_absolute_difference_in_changes_between_members_as_percent_of_their_mean_size": 20.5}, "PBEsol against r²SCAN+rVV10": {"on_each_member's_sign": {"agree": 6, "disagree": 0}, "on_each_pair's_order": {"agree": 4, "disagree": 0, "too_close_to_tell": 11}, "mean_difference": -17.7, "mean_absolute_difference_as_percent_of_the_mean_size": 10.4, "mean_absolute_difference_in_changes_between_members_as_percent_of_their_mean_size": 32.7}, "LDA against r²SCAN+rVV10": {"on_each_member's_sign": {"agree": 6, "disagree": 0}, "on_each_pair's_order": {"agree": 6, "disagree": 0, "too_close_to_tell": 9}, "mean_difference": 5.5, "mean_absolute_difference_as_percent_of_the_mean_size": 3.2, "mean_absolute_difference_in_changes_between_members_as_percent_of_their_mean_size": 20.5}, "HSE06 against r²SCAN+rVV10": {"on_each_member's_sign": {"agree": 6, "disagree": 0}, "on_each_pair's_order": {"agree": 3, "disagree": 0, "too_close_to_tell": 12}, "mean_difference": -33.0, "mean_absolute_difference_as_percent_of_the_mean_size": 19.4, "mean_absolute_difference_in_changes_between_members_as_percent_of_their_mean_size": 40.9}}}, {"quantity": "the mean barrier to one step of the wall, in mJ/m²", "methods_and_checks": ["Plane-wave PAW DFT at 0 K in the DFT code. The structures are r²SCAN+rVV10's, and the other methods are single points on those, scaled to their own lattices. These barriers are for a periodic cell, and none has been checked against a measurement. In AlN eight defects' effects on one changed by 100% of their mean size, on average, in a cell of twice the area. The wall was held flat, so that all the rows of atoms in one plane reverse together. A wall that moves row by row meets lower barriers."], "members": [{"member": "8.3%", "r²SCAN+rVV10": 235.0, "r²SCAN": 230.0, "PBEsol": 229.0, "LDA": 255.0, "HSE06": 228.0}, {"member": "16.7%", "r²SCAN+rVV10": 231.0, "r²SCAN": 226.0, "PBEsol": 223.0, "LDA": 249.0, "HSE06": 224.0}, {"member": "25.0%", "r²SCAN+rVV10": 223.0, "r²SCAN": 218.0, "PBEsol": 214.0, "LDA": 240.0, "HSE06": 216.0}, {"member": "33.3%", "r²SCAN+rVV10": 220.0, "r²SCAN": 216.0, "PBEsol": 209.0, "LDA": 233.0, "HSE06": 215.0}, {"member": "41.7%", "r²SCAN+rVV10": 225.0, "r²SCAN": 222.0, "PBEsol": 214.0, "LDA": 237.0, "HSE06": 218.0}, {"member": "50.0%", "r²SCAN+rVV10": 221.0, "r²SCAN": 218.0, "PBEsol": 209.0, "LDA": 232.0, "HSE06": 216.0}], "agreement": {"margin": 10.0, "all methods": {"on_each_member's_sign": {"agree": 6, "disagree": 0}, "on_each_pair's_order": {"agree": 3, "disagree": 0, "too_close_to_tell": 12}}, "r²SCAN against r²SCAN+rVV10": {"on_each_member's_sign": {"agree": 6, "disagree": 0}, "on_each_pair's_order": {"agree": 3, "disagree": 0, "too_close_to_tell": 12}, "mean_difference": -4.17, "mean_absolute_difference_as_percent_of_the_mean_size": 1.8, "mean_absolute_difference_in_changes_between_members_as_percent_of_their_mean_size": null}, "PBEsol against r²SCAN+rVV10": {"on_each_member's_sign": {"agree": 6, "disagree": 0}, "on_each_pair's_order": {"agree": 4, "disagree": 0, "too_close_to_tell": 11}, "mean_difference": -9.5, "mean_absolute_difference_as_percent_of_the_mean_size": 4.2, "mean_absolute_difference_in_changes_between_members_as_percent_of_their_mean_size": null}, "LDA against r²SCAN+rVV10": {"on_each_member's_sign": {"agree": 6, "disagree": 0}, "on_each_pair's_order": {"agree": 4, "disagree": 0, "too_close_to_tell": 11}, "mean_difference": 15.2, "mean_absolute_difference_as_percent_of_the_mean_size": 6.7, "mean_absolute_difference_in_changes_between_members_as_percent_of_their_mean_size": null}, "HSE06 against r²SCAN+rVV10": {"on_each_member's_sign": {"agree": 6, "disagree": 0}, "on_each_pair's_order": {"agree": 3, "disagree": 0, "too_close_to_tell": 12}, "mean_difference": -6.33, "mean_absolute_difference_as_percent_of_the_mean_size": 2.8, "mean_absolute_difference_in_changes_between_members_as_percent_of_their_mean_size": null}}}]}